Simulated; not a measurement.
{"series": "Interstitials diffusing along the (10-13) twin boundary of TaN (WC type)", "what_changes": "the moving element", "about": "These values are gathered from the members' own records, and the series may have further members that aren't given here. A pair of members is compared in the methods that have both. The methods disagree on it if two put it in opposite orders, each by more than any stated margin, and it's otherwise too close to tell if one is within that margin. Signs are counted likewise. A percentage is null where the mean size is within the margin. Agreement between methods doesn't show that they're right.", "quantities": [{"quantity": "migration barrier in the easiest direction, in eV", "methods_and_checks": ["r²SCAN forms and saddles in the DFT code, from a learned potential's search, with the other methods as single points on those structures, scaled to their own lattices. They're at 0 K, with one defect in a small periodic cell. Each migration barrier counts from the lowest state in its own cell, so a boundary that binds the mover can have a higher one than the crystal and still carry more. A migration barrier leaves out the cost of forming the defect. No antisites were sought. Too few measurements could be compared to pass or fail our migration barriers in conducting compounds. The mean error of r²SCAN was 1.56 eV for 3 loosely measured activation energies of guests in films of TiN (205% of their size, with all of ours too high). Such measurements disagree widely, and a film may have open gaps between its grains."], "members": [{"member": "the N interstitial", "r²SCAN": 1.06, "PBEsol": 1.13, "RPBE": 1.13}, {"member": "O as an interstitial, or on a site beside an interstitial N atom", "r²SCAN": 1.91, "PBEsol": 1.91, "RPBE": 1.86}, {"member": "Cu as an interstitial", "r²SCAN": 1.48, "PBEsol": 1.35, "RPBE": 1.39}, {"member": "the Ta interstitial", "r²SCAN": 2.61, "PBEsol": 2.77, "RPBE": 2.46}], "agreement": {"margin": 0.05, "all methods": {"on_each_member's_sign": {"agree": 4, "disagree": 0}, "on_each_pair's_order": {"agree": 6, "disagree": 0}}, "PBEsol against r²SCAN": {"on_each_member's_sign": {"agree": 4, "disagree": 0}, "on_each_pair's_order": {"agree": 6, "disagree": 0}, "mean_difference": 0.025, "mean_absolute_difference_as_percent_of_the_mean_size": 5.1, "mean_absolute_difference_in_changes_between_members_as_percent_of_their_mean_size": 18.5}, "RPBE against r²SCAN": {"on_each_member's_sign": {"agree": 4, "disagree": 0}, "on_each_pair's_order": {"agree": 6, "disagree": 0}, "mean_difference": -0.055, "mean_absolute_difference_as_percent_of_the_mean_size": 5.1, "mean_absolute_difference_in_changes_between_members_as_percent_of_their_mean_size": 13.8}}}, {"quantity": "segregation energy of the lowest state, in eV (negative where it's bound)", "methods_and_checks": [{"for": ["the N interstitial", "Cu as an interstitial", "the Ta interstitial"], "about": "r²SCAN forms and saddles in the DFT code, from a learned potential's search, with the other methods as single points on those structures, scaled to their own lattices. They're at 0 K, with one defect in a small periodic cell. Each migration barrier counts from the lowest state in its own cell, so a boundary that binds the mover can have a higher one than the crystal and still carry more. A migration barrier leaves out the cost of forming the defect. No antisites were sought. Too few measurements could be compared to pass or fail our migration barriers in conducting compounds. The mean error of r²SCAN was 1.56 eV for 3 loosely measured activation energies of guests in films of TiN (205% of their size, with all of ours too high). Such measurements disagree widely, and a film may have open gaps between its grains. The perfect crystal's energy, from which a segregation energy counts, is corrected to a cell of 432 sites, by r²SCAN's change there, in every method. "}, {"for": ["O as an interstitial, or on a site beside an interstitial N atom"], "about": "r²SCAN forms and saddles in the DFT code, from a learned potential's search, with the other methods as single points on those structures, scaled to their own lattices. They're at 0 K, with one defect in a small periodic cell. Each migration barrier counts from the lowest state in its own cell, so a boundary that binds the mover can have a higher one than the crystal and still carry more. A migration barrier leaves out the cost of forming the defect. No antisites were sought. Too few measurements could be compared to pass or fail our migration barriers in conducting compounds. The mean error of r²SCAN was 1.56 eV for 3 loosely measured activation energies of guests in films of TiN (205% of their size, with all of ours too high). Such measurements disagree widely, and a film may have open gaps between its grains."}], "members": [{"member": "the N interstitial", "r²SCAN": -4.4, "PBEsol": -4.42, "RPBE": -4.09}, {"member": "O as an interstitial, or on a site beside an interstitial N atom", "r²SCAN": -3.28, "PBEsol": -3.26, "RPBE": -3.09}, {"member": "Cu as an interstitial", "note": "For Cu as an interstitial, in the perfect crystal: its route in any direction passes a form with an atom on another element's site, and such routes weren't sought systematically.", "r²SCAN": -5.6, "PBEsol": -5.32, "RPBE": -5.26}, {"member": "the Ta interstitial", "r²SCAN": -9.39, "PBEsol": -9.27, "RPBE": -8.42}], "agreement": {"margin": 0.05, "all methods": {"on_each_member's_sign": {"agree": 4, "disagree": 0}, "on_each_pair's_order": {"agree": 6, "disagree": 0}}, "PBEsol against r²SCAN": {"on_each_member's_sign": {"agree": 4, "disagree": 0}, "on_each_pair's_order": {"agree": 6, "disagree": 0}, "mean_difference": 0.1, "mean_absolute_difference_as_percent_of_the_mean_size": 1.9, "mean_absolute_difference_in_changes_between_members_as_percent_of_their_mean_size": 5.1}, "RPBE against r²SCAN": {"on_each_member's_sign": {"agree": 4, "disagree": 0}, "on_each_pair's_order": {"agree": 6, "disagree": 0}, "mean_difference": 0.453, "mean_absolute_difference_as_percent_of_the_mean_size": 8.0, "mean_absolute_difference_in_changes_between_members_as_percent_of_their_mean_size": 12.1}}}, {"quantity": "migration barrier in the easiest direction less the perfect crystal's, in eV", "methods_and_checks": ["r²SCAN forms and saddles in the DFT code, from a learned potential's search, with the other methods as single points on those structures, scaled to their own lattices. They're at 0 K, with one defect in a small periodic cell. Each migration barrier counts from the lowest state in its own cell, so a boundary that binds the mover can have a higher one than the crystal and still carry more. A migration barrier leaves out the cost of forming the defect. No antisites were sought. Too few measurements could be compared to pass or fail our migration barriers in conducting compounds. The mean error of r²SCAN was 1.56 eV for 3 loosely measured activation energies of guests in films of TiN (205% of their size, with all of ours too high). Such measurements disagree widely, and a film may have open gaps between its grains."], "members": [{"member": "the N interstitial", "r²SCAN": -1.64, "PBEsol": -1.09, "RPBE": -1.29}, {"member": "O as an interstitial, or on a site beside an interstitial N atom", "r²SCAN": -2.34, "PBEsol": -1.69, "RPBE": -1.9}, {"member": "Cu as an interstitial", "note": "For Cu as an interstitial, in the perfect crystal: its route in any direction passes a form with an atom on another element's site, and such routes weren't sought systematically.", "r²SCAN": -2.84, "PBEsol": -2.85, "RPBE": -2.39}, {"member": "the Ta interstitial", "r²SCAN": 2.32, "PBEsol": 2.56, "RPBE": 2.17}], "agreement": {"margin": 0.05, "all methods": {"on_each_member's_sign": {"agree": 4, "disagree": 0}, "on_each_pair's_order": {"agree": 6, "disagree": 0}}, "PBEsol against r²SCAN": {"on_each_member's_sign": {"agree": 4, "disagree": 0}, "on_each_pair's_order": {"agree": 6, "disagree": 0}, "mean_difference": 0.357, "mean_absolute_difference_as_percent_of_the_mean_size": 15.9, "mean_absolute_difference_in_changes_between_members_as_percent_of_their_mean_size": 14.2}, "RPBE against r²SCAN": {"on_each_member's_sign": {"agree": 4, "disagree": 0}, "on_each_pair's_order": {"agree": 6, "disagree": 0}, "mean_difference": 0.272, "mean_absolute_difference_as_percent_of_the_mean_size": 15.2, "mean_absolute_difference_in_changes_between_members_as_percent_of_their_mean_size": 11.7}}}, {"quantity": "activation energy of that mover's dilute flux in the easiest direction less the perfect crystal's, in eV (with the segregation energy counted)", "methods_and_checks": [{"for": ["the N interstitial", "Cu as an interstitial", "the Ta interstitial"], "about": "r²SCAN forms and saddles in the DFT code, from a learned potential's search, with the other methods as single points on those structures, scaled to their own lattices. They're at 0 K, with one defect in a small periodic cell. Each migration barrier counts from the lowest state in its own cell, so a boundary that binds the mover can have a higher one than the crystal and still carry more. A migration barrier leaves out the cost of forming the defect. No antisites were sought. Too few measurements could be compared to pass or fail our migration barriers in conducting compounds. The mean error of r²SCAN was 1.56 eV for 3 loosely measured activation energies of guests in films of TiN (205% of their size, with all of ours too high). Such measurements disagree widely, and a film may have open gaps between its grains. The perfect crystal's energy, from which a segregation energy counts, is corrected to a cell of 432 sites, by r²SCAN's change there, in every method. "}, {"for": ["O as an interstitial, or on a site beside an interstitial N atom"], "about": "r²SCAN forms and saddles in the DFT code, from a learned potential's search, with the other methods as single points on those structures, scaled to their own lattices. They're at 0 K, with one defect in a small periodic cell. Each migration barrier counts from the lowest state in its own cell, so a boundary that binds the mover can have a higher one than the crystal and still carry more. A migration barrier leaves out the cost of forming the defect. No antisites were sought. Too few measurements could be compared to pass or fail our migration barriers in conducting compounds. The mean error of r²SCAN was 1.56 eV for 3 loosely measured activation energies of guests in films of TiN (205% of their size, with all of ours too high). Such measurements disagree widely, and a film may have open gaps between its grains."}], "members": [{"member": "the N interstitial", "r²SCAN": -6.03, "PBEsol": -5.51, "RPBE": -5.38}, {"member": "O as an interstitial, or on a site beside an interstitial N atom", "r²SCAN": -5.62, "PBEsol": -4.95, "RPBE": -4.99}, {"member": "Cu as an interstitial", "note": "For Cu as an interstitial, in the perfect crystal: its route in any direction passes a form with an atom on another element's site, and such routes weren't sought systematically.", "r²SCAN": -8.44, "PBEsol": -8.17, "RPBE": -7.65}, {"member": "the Ta interstitial", "r²SCAN": -7.08, "PBEsol": -6.71, "RPBE": -6.25}], "agreement": {"margin": 0.05, "all methods": {"on_each_member's_sign": {"agree": 4, "disagree": 0}, "on_each_pair's_order": {"agree": 6, "disagree": 0}}, "PBEsol against r²SCAN": {"on_each_member's_sign": {"agree": 4, "disagree": 0}, "on_each_pair's_order": {"agree": 6, "disagree": 0}, "mean_difference": 0.458, "mean_absolute_difference_as_percent_of_the_mean_size": 6.7, "mean_absolute_difference_in_changes_between_members_as_percent_of_their_mean_size": 14.2}, "RPBE against r²SCAN": {"on_each_member's_sign": {"agree": 4, "disagree": 0}, "on_each_pair's_order": {"agree": 6, "disagree": 0}, "mean_difference": 0.725, "mean_absolute_difference_as_percent_of_the_mean_size": 10.7, "mean_absolute_difference_in_changes_between_members_as_percent_of_their_mean_size": 7.8}}}]}